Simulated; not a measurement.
{"material": "Ccce AuSn₄(010) on I4/mcm BaTe₂(112)", "family": "metals on semiconductors and insulators", "design": {"substrate": "BaTe2", "film": "AuSn4", "fit": 1}, "method": "One abrupt interface between two stoichiometric slabs in vacuum, at 0 K, with the film strained to the substrate. Each crystal was relaxed beforehand in r²SCAN+rVV10 in VASP. The learned potential PET-MAD ranked its faces and endings, and with D3 chose the arrangement, and but for a ferromagnet set the film's thinning and inner displacements and each slab's far face, which DFT holds as they are. r²SCAN+rVV10 in our DFT code (PAW, 480 eV, dipole correction) relaxed up to 6 Å on each side of the interface, and the same atoms of each slab alone, for up to three pairs of endings. The values are those of the pair with the highest work of separation less what its two cuts cost in the potential. Band edges are those of the unstrained bulk crystals in HSE06, plus any spin–orbit shift from r²SCAN in VASP, lined up by the atoms' potentials in each slab's middle, and followed to the interface along any field there.", "check_against_measurements": {"summary": "The barriers were compared with published measurements on 249 pairs, whatever face was measured and with a pair's two barriers related by its measured gap, and were 0.45 eV off for electrons and 0.53 for holes (root mean square), with the largest misses on wide gaps. Their differences between two substrates under one metal beat predicting none, though for electrons only narrowly without the gaps of over 5 eV, but those between two metals on one substrate didn't: they were 0.44 eV off against 0.38, though 70% of those measured at 0.2 eV or more had the right sign. The works were compared with those of 62 pairs, mostly from liquid drops on ceramics or glass and then raised by 28% (the median by which the solid metals' calculated surface energies exceed their liquids' measured surface tensions), and were 0.76 J/m² too high on average, most of all on nitrides, SiC and diamond, and their differences were worse than predicting none (1.04 against 0.54 J/m²). The dipole is unchecked. Where two metals' barriers were calculated to differ by 0.65 eV or more, the measured difference was typically a third of that, so a ranking of metals is the calculation's, and may not hold in real contacts. The 25 electron barriers that were calculated at 0.6 eV or less, with 1.5 eV or more for holes, were 0.5 eV too low on average. About a fifth of the library was added after this comparison: most of its magnets, ordered alloys and semimetals, every crystal of over 24 atoms, and those with Pr, Nd or a noble gas. Eleven electron barriers with those metals, seven of them Cr's, were then 0.77 eV off, or 0.43 without Cr on BN, which was 2.2 eV too low. Three more were stopped unfinished.", "properties": {"electron barrier": {"bar": "missed, with an error in a change of substrate of 0.63 eV, against a bar of 0.40 and 1.31 for predicting no change", "least_change_taken_as_resolved": "0.65 eV"}, "hole barrier": {"bar": "missed, with an error in a change of substrate of 0.80 eV, against a bar of 0.40 and 1.71 for predicting no change", "least_change_taken_as_resolved": "0.8 eV"}}, "failed": {"a barrier's change between two metals on one substrate": "an error of 0.44 eV, against a bar of 0.40 and 0.38 for predicting no change", "work of separation": "an error in a change of 1.04 J/m², against a bar of 0.45 and 0.54 for predicting no change"}}, "known_limit": "Against measurements of liquid metals on crystals with a gap, this method's works of separation did worse than predicting no change. They are those of ideal, clean faces, and can be many times the measured ones, above all on diamond, SiC and nitrides.", "warnings": ["Nothing tests whether the two crystals would react, or whether this interface could be grown. Other faces, endings or oxygen contents can give very different values."], "substrate": {"formula": "BaTe2", "space_group": "I4/mcm", "lattice_lengths_A": [7.206, 7.206, 8.941], "face": "(112)", "cells_in_the_ending": 1, "outer_planes_before_relaxing": "Te, Ba₂Te₂ at 0.9 Å, Te at 1.8 Å", "hse06_gap_eV": 1.08, "spin_orbit_coupling_included": true, "bare_ionisation_energy_eV": 4.09, "bare_electron_affinity_eV": 3.01}, "film": {"formula": "AuSn4", "space_group": "Ccce", "lattice_lengths_A": [6.533, 11.803, 6.516], "face": "(010)", "cells_in_the_ending": 1, "outer_planes_before_relaxing": "Au, Sn₄ at 1.5 Å", "bare_work_function_eV": 4.5}, "fit": "3 cells of AuSn₄(010) on 2 of BaTe₂(112), with [001] along [11-1], in 138.2 Å² and 144 atoms; the film is strained by +4.0% and +4.0% in the plane and −4.4% along its normal", "values": {"electron_barrier_eV": 0.74, "hole_barrier_eV": 0.34, "work_of_separation_J_per_m2": 0.58, "shortest_distance_across_A": 2.96, "interface_dipole_eV": 0.76}, "standard_errors": {}, "definitions": {"electron_barrier_eV": "The substrate's conduction edge less the Fermi level.", "hole_barrier_eV": "The Fermi level less the substrate's valence edge.", "work_of_separation_J_per_m2": "The energy to part the interface into two relaxed slabs, with the film still strained.", "shortest_distance_across_A": "The shortest distance between an atom of the substrate and one of the film.", "interface_dipole_eV": "How far joining raises the film's levels against the substrate's, from where a common vacuum level puts them."}, "search": ["the learned potential PET-MAD, with D3's dispersion, relaxed 32 placings, and has a work of separation of 0.60 J/m² for this one", "BaTe₂ ends, before relaxing and in one cell of its face, in Te, Ba₂Te₂ at 0.9 Å, Te at 1.8 Å", "AuSn₄ ends, before relaxing and in one cell of its face, in Au, Sn₄ at 1.5 Å"], "other_endings": [], "bonding": "shortest distance across 2.96 Å (Sn–Te, the film's atom first); contacts within 1.17 times their covalent radii and 0.7 Å of both atoms' shortest: Sn–Te 2.2 per nm² at 2.96–3.19 Å, Au–Ba 2.9 per nm² at 3.48–4.04 Å, Sn–Ba 2.9 per nm² at 3.65–3.79 Å", "structure": {"cell_A": [[6.779, 0.0, 0.0], [0.0, 20.382, 0.0], [0.0, 0.0, 48.0]], "symbols": "Te Ba Ba Te Te Te Te Ba Ba Te Te Te Te Ba Ba Te Te Te Te Ba Ba Te Te Te Te Ba Ba Te Te Te Te Ba Ba Te Te Te Te Ba Ba Te Te Te Te Ba Ba Te Te Te Te Ba Ba Te Te Te Te Ba Ba Te Te Te Te Ba Ba Te Te Te Te Ba Ba Te Te Te Te Ba Ba Te Te Te Te Ba Ba Te Te Te Au Sn Sn Sn Sn Sn Sn Sn Sn Au Au Sn Sn Sn Sn Sn Sn Sn Sn Au Au Sn Sn Sn Sn Sn Sn Sn Sn Au Au Sn Sn Sn Sn Sn Sn Sn Sn Au Au Sn Sn Sn Sn Sn Sn Sn Sn Au Au Sn Sn Sn Sn Sn Sn Sn Sn Au", "substrate_atoms": 84, "positions_from_the_learned_potential_A": [[5.68, 7.64, 7.35], [1.09, 20.33, 8.42], [1.09, 5.15, 8.42], [4.52, 1.15, 8.27], [4.52, 3.95, 8.27], [3.59, 7.65, 9.18], [1.75, 2.55, 10.73], [4.12, 5.08, 11.67], [4.13, 0.02, 11.67], [0.75, 6.25, 11.69], [0.75, 9.03, 11.69], [6.46, 2.55, 12.6], [4.73, 7.64, 14.12], [0.29, 0.0, 15.04], [0.29, 5.1, 15.04], [3.68, 1.15, 15.04], [3.68, 3.94, 15.04], [2.63, 7.64, 15.96], [0.9, 2.55, 17.48], [3.24, 5.1, 18.4], [3.24, 0.0, 18.4], [6.63, 6.25, 18.4], [6.63, 9.04, 18.4], [5.58, 2.55, 19.32], [3.85, 7.64, 20.84], [6.19, 0.0, 21.76], [6.19, 5.1, 21.76], [2.8, 1.15, 21.76], [2.8, 3.94, 21.76], [1.75, 7.64, 22.68], [0.02, 2.55, 24.2], [2.4, 5.08, 25.05], [2.39, 0.02, 25.06], [5.82, 6.24, 25.17], [5.83, 9.04, 25.17], [4.73, 2.56, 26.08], [3.07, 7.62, 27.37], [5.15, 0.02, 28.53], [5.21, 5.08, 28.51], [1.71, 1.13, 28.46], [1.79, 3.93, 28.45], [0.81, 7.66, 29.09], [5.68, 17.84, 7.35], [1.09, 10.14, 8.42], [1.09, 15.34, 8.42], [4.52, 11.34, 8.27], [4.52, 14.14, 8.27], [3.59, 17.84, 9.18], [1.75, 12.74, 10.73], [4.12, 15.27, 11.67], [4.13, 10.21, 11.67], [0.75, 16.44, 11.69], [0.75, 19.22, 11.69], [6.46, 12.74, 12.6], [4.73, 17.83, 14.12], [0.29, 10.19, 15.04], [0.29, 15.29, 15.04], [3.68, 11.34, 15.04], [3.68, 14.14, 15.04], [2.63, 17.83, 15.96], [0.9, 12.74, 17.48], [3.24, 15.29, 18.4], [3.24, 10.19, 18.4], [6.63, 16.44, 18.4], [6.63, 19.23, 18.4], [5.58, 12.74, 19.32], [3.85, 17.83, 20.84], [6.19, 10.19, 21.76], [6.19, 15.29, 21.76], [2.8, 11.34, 21.76], [2.8, 14.14, 21.76], [1.75, 17.83, 22.68], [0.02, 12.74, 24.2], [2.4, 15.28, 25.05], [2.41, 10.2, 25.05], [5.82, 16.45, 25.16], [5.81, 19.24, 25.18], [4.73, 12.74, 26.09], [3.07, 17.83, 27.36], [5.19, 10.16, 28.5], [5.21, 15.31, 28.49], [1.76, 11.37, 28.44], [1.78, 14.15, 28.42], [0.81, 17.86, 29.08], [0.8, 12.66, 40.65], [5.67, 7.78, 40.39], [2.71, 10.73, 40.4], [5.66, 10.74, 40.46], [2.7, 7.77, 40.45], [6.48, 6.97, 37.6], [1.89, 11.55, 37.61], [5.26, 10.35, 37.59], [3.11, 8.19, 37.58], [0.79, 9.26, 36.15], [4.18, 12.66, 36.15], [6.53, 11.61, 34.77], [1.89, 6.98, 34.78], [5.21, 8.21, 34.7], [3.02, 10.45, 34.62], [5.87, 11.31, 31.97], [2.09, 7.4, 31.76], [5.85, 7.4, 31.88], [1.98, 11.27, 31.5], [3.95, 9.4, 31.73], [0.8, 5.86, 40.65], [5.67, 0.99, 40.39], [2.71, 3.94, 40.4], [5.66, 3.95, 40.46], [2.7, 0.98, 40.45], [6.48, 0.18, 37.6], [1.89, 4.76, 37.61], [5.26, 3.55, 37.59], [3.11, 1.39, 37.58], [0.79, 2.47, 36.15], [4.18, 5.87, 36.15], [6.52, 4.82, 34.8], [1.91, 0.22, 34.69], [5.22, 1.43, 34.76], [3.03, 3.64, 34.6], [6.03, 4.44, 32.0], [2.2, 0.66, 31.69], [6.06, 0.68, 32.06], [2.14, 4.42, 31.55], [4.15, 2.56, 31.56], [0.8, 19.45, 40.65], [5.67, 14.58, 40.39], [2.71, 17.53, 40.4], [5.66, 17.54, 40.46], [2.7, 14.57, 40.45], [6.48, 13.76, 37.6], [1.89, 18.35, 37.61], [5.26, 17.14, 37.59], [3.11, 14.98, 37.58], [0.79, 16.06, 36.15], [4.18, 19.46, 36.15], [6.51, 18.43, 34.74], [1.91, 13.76, 34.69], [5.26, 14.98, 34.75], [3.07, 17.19, 34.7], [5.83, 18.12, 31.88], [2.06, 14.23, 31.69], [5.92, 14.23, 32.0], [2.04, 18.08, 31.75], [3.97, 16.14, 31.68]], "relaxed_positions_A": [[5.68, 7.64, 7.35], [1.09, 20.33, 8.42], [1.09, 5.15, 8.42], [4.52, 1.15, 8.27], [4.52, 3.95, 8.27], [3.59, 7.65, 9.18], [1.75, 2.55, 10.73], [4.12, 5.08, 11.67], [4.13, 0.02, 11.67], [0.75, 6.25, 11.69], [0.75, 9.03, 11.69], [6.46, 2.55, 12.6], [4.73, 7.64, 14.12], [0.29, 0.0, 15.04], [0.29, 5.1, 15.04], [3.68, 1.15, 15.04], [3.68, 3.94, 15.04], [2.63, 7.64, 15.96], [0.9, 2.55, 17.48], [3.24, 5.1, 18.4], [3.24, 0.0, 18.4], [6.63, 6.25, 18.4], [6.63, 9.04, 18.4], [5.58, 2.55, 19.32], [3.85, 7.64, 20.84], [6.19, 0.0, 21.76], [6.19, 5.1, 21.76], [2.8, 1.15, 21.76], [2.8, 3.94, 21.76], [1.75, 7.64, 22.68], [0.02, 2.55, 24.2], [2.39, 5.08, 25.07], [2.39, 0.02, 25.07], [5.8, 6.24, 25.14], [5.81, 9.03, 25.13], [4.71, 2.55, 26.07], [3.04, 7.63, 27.36], [5.14, 0.03, 28.57], [5.17, 5.07, 28.54], [1.7, 1.14, 28.39], [1.75, 3.92, 28.4], [0.81, 7.64, 29.12], [5.68, 17.84, 7.35], [1.09, 10.14, 8.42], [1.09, 15.34, 8.42], [4.52, 11.34, 8.27], [4.52, 14.14, 8.27], [3.59, 17.84, 9.18], [1.75, 12.74, 10.73], [4.12, 15.27, 11.67], [4.13, 10.21, 11.67], [0.75, 16.44, 11.69], [0.75, 19.22, 11.69], [6.46, 12.74, 12.6], [4.73, 17.83, 14.12], [0.29, 10.19, 15.04], [0.29, 15.29, 15.04], [3.68, 11.34, 15.04], [3.68, 14.14, 15.04], [2.63, 17.83, 15.96], [0.9, 12.74, 17.48], [3.24, 15.29, 18.4], [3.24, 10.19, 18.4], [6.63, 16.44, 18.4], [6.63, 19.23, 18.4], [5.58, 12.74, 19.32], [3.85, 17.83, 20.84], [6.19, 10.19, 21.76], [6.19, 15.29, 21.76], [2.8, 11.34, 21.76], [2.8, 14.14, 21.76], [1.75, 17.83, 22.68], [0.02, 12.74, 24.2], [2.4, 15.28, 25.06], [2.4, 10.19, 25.06], [5.81, 16.45, 25.13], [5.81, 19.25, 25.14], [4.71, 12.73, 26.08], [3.05, 17.84, 27.33], [5.2, 10.16, 28.51], [5.19, 15.3, 28.52], [1.78, 11.37, 28.41], [1.75, 14.14, 28.39], [0.8, 17.83, 29.05], [0.8, 12.69, 40.72], [5.67, 7.81, 40.46], [2.71, 10.76, 40.47], [5.67, 10.78, 40.53], [2.71, 7.81, 40.52], [6.48, 7.0, 37.67], [1.9, 11.58, 37.68], [5.27, 10.38, 37.66], [3.11, 8.22, 37.66], [0.79, 9.29, 36.23], [4.19, 12.69, 36.23], [6.52, 11.62, 34.83], [1.9, 7.03, 34.78], [5.2, 8.23, 34.8], [3.01, 10.51, 34.65], [5.92, 11.28, 32.01], [2.15, 7.38, 31.75], [5.9, 7.38, 32.02], [2.06, 11.25, 31.58], [4.01, 9.35, 31.68], [0.8, 5.89, 40.72], [5.67, 1.02, 40.46], [2.71, 3.97, 40.47], [5.67, 3.98, 40.53], [2.71, 1.01, 40.52], [6.48, 0.21, 37.67], [1.9, 4.79, 37.68], [5.27, 3.59, 37.66], [3.11, 1.42, 37.66], [0.79, 2.5, 36.23], [4.19, 5.9, 36.23], [6.49, 4.82, 34.85], [1.95, 0.28, 34.71], [5.23, 1.45, 34.83], [2.99, 3.71, 34.65], [6.03, 4.42, 32.03], [2.22, 0.65, 31.73], [6.07, 0.66, 32.1], [2.18, 4.39, 31.65], [4.17, 2.53, 31.51], [0.8, 19.48, 40.72], [5.67, 14.61, 40.46], [2.71, 17.56, 40.47], [5.67, 17.57, 40.53], [2.71, 14.6, 40.52], [6.48, 13.79, 37.67], [1.9, 18.38, 37.68], [5.27, 17.17, 37.66], [3.11, 15.01, 37.66], [0.79, 16.09, 36.23], [4.19, 19.49, 36.23], [6.52, 18.45, 34.83], [1.94, 13.82, 34.7], [5.25, 15.01, 34.83], [3.04, 17.25, 34.72], [5.86, 18.1, 31.99], [2.11, 14.21, 31.7], [5.95, 14.22, 32.07], [2.06, 18.06, 31.73], [4.0, 16.15, 31.68]], "largest_force_eV_per_A": 0.025}, "run_times": ["structure search with the learned potential PET-MAD and D3 (144 atoms): 296 s on 16 vCPUs (AMD EPYC).", "r²SCAN+rVV10 potentials and edges of a bulk crystal in our DFT code (6 atoms): 13 s on 16 vCPUs (Intel Xeon).", "HSE06 band edges of a bulk crystal in our DFT code (6 atoms): 25 s on 16 vCPUs (AMD EPYC).", "r²SCAN+rVV10 relaxation of a slab in our DFT code, 3 runs (60 to 144 atoms): 111 to 1,401 s each on 16 vCPUs (AMD EPYC).", "r²SCAN+rVV10 single point of a slab in our DFT code (144 atoms): 263 s on 60 vCPUs (AMD EPYC).", "r²SCAN+rVV10 single point of a slab in our DFT code, 2 runs (60 to 84 atoms): 176 to 225 s each on 16 vCPUs (AMD EPYC)."]}